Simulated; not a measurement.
{"series": "Ordered monolayers: R = octyl; bare AlN(10-10); 3.24 molecules per nm²", "what_changes": "the head", "about": "These values are gathered from the members' own records, and the series may have further members that aren't given here. A pair of members is compared in the methods that have both. The methods disagree on it if two put it in opposite orders, each by more than any stated margin, and it's otherwise too close to tell if one is within that margin. Signs are counted likewise. A percentage is null where the mean size is within the margin. Agreement between methods doesn't show that they're right.", "quantities": [{"quantity": "the energy of the equation, per molecule, in eV", "methods_and_checks": ["Plane-wave PAW DFT in VASP 6.6.1, at 0 K with no vibrations. rev-vdW-DF2 relaxed the structures, and r²SCAN+rVV10, optB88-vdW and BEEF-vdW are single points on those. These calculations missed our marks against measured monolayers, as their changes of work function are off by 69 to 87%, mostly too negative, and their energies are unchecked. A second, harder search of 55 random layers found a packing over 0.1 eV lower for 3 of them, by up to 0.3 eV (16%). It moved their changes of work function, which depend strongly on the packing, by about 0.14 eV (12%) on average, and by up to 1.6 eV."], "members": [{"member": "R–COOH → RCOO* + H*", "rev-vdW-DF2": -5.11, "r²SCAN+rVV10": -5.4, "optB88-vdW": -5.5, "BEEF-vdW": -4.86}, {"member": "R–NH₂ → RNH₂*", "note": "Protons moved as it relaxed. In each cell the molecules have given 1 to the face, where by the equation they give none. The values are of the relaxed structure.", "rev-vdW-DF2": -3.09, "r²SCAN+rVV10": -3.25, "optB88-vdW": -3.41, "BEEF-vdW": -2.78}, {"member": "R–OH → RO* + H*", "rev-vdW-DF2": -3.73, "r²SCAN+rVV10": -3.92, "optB88-vdW": -4.08, "BEEF-vdW": -3.48}, {"member": "R–SH → RS* + H*", "rev-vdW-DF2": -3.64, "r²SCAN+rVV10": -3.79, "optB88-vdW": -3.92, "BEEF-vdW": -3.35}, {"member": "R–SO₃H → RSO₃* + H*", "rev-vdW-DF2": -5.54, "r²SCAN+rVV10": -5.87, "optB88-vdW": -5.96, "BEEF-vdW": -5.26}], "agreement": {"margin": 0.1, "all methods": {"on_each_member's_sign": {"agree": 5, "disagree": 0}, "on_each_pair's_order": {"agree": 9, "disagree": 0, "too_close_to_tell": 1}}, "r²SCAN+rVV10 against rev-vdW-DF2": {"on_each_member's_sign": {"agree": 5, "disagree": 0}, "on_each_pair's_order": {"agree": 9, "disagree": 0, "too_close_to_tell": 1}, "mean_difference": -0.224, "mean_absolute_difference_as_percent_of_the_mean_size": 5.3, "mean_absolute_difference_in_changes_between_members_as_percent_of_their_mean_size": 7.7}, "optB88-vdW against rev-vdW-DF2": {"on_each_member's_sign": {"agree": 5, "disagree": 0}, "on_each_pair's_order": {"agree": 9, "disagree": 0, "too_close_to_tell": 1}, "mean_difference": -0.352, "mean_absolute_difference_as_percent_of_the_mean_size": 8.3, "mean_absolute_difference_in_changes_between_members_as_percent_of_their_mean_size": 5.5}, "BEEF-vdW against rev-vdW-DF2": {"on_each_member's_sign": {"agree": 5, "disagree": 0}, "on_each_pair's_order": {"agree": 9, "disagree": 0, "too_close_to_tell": 1}, "mean_difference": 0.276, "mean_absolute_difference_as_percent_of_the_mean_size": 6.5, "mean_absolute_difference_in_changes_between_members_as_percent_of_their_mean_size": 2.5}}}, {"quantity": "the change of work function, in eV", "methods_and_checks": ["Plane-wave PAW DFT in VASP 6.6.1, at 0 K with no vibrations. rev-vdW-DF2 relaxed the structures, and r²SCAN+rVV10, optB88-vdW and BEEF-vdW are single points on those. These calculations missed our marks against measured monolayers, as their changes of work function are off by 69 to 87%, mostly too negative, and their energies are unchecked. A second, harder search of 55 random layers found a packing over 0.1 eV lower for 3 of them, by up to 0.3 eV (16%). It moved their changes of work function, which depend strongly on the packing, by about 0.14 eV (12%) on average, and by up to 1.6 eV."], "members": [{"member": "R–COOH → RCOO* + H*", "rev-vdW-DF2": -1.55, "r²SCAN+rVV10": -1.56, "optB88-vdW": -1.55, "BEEF-vdW": -1.46}, {"member": "R–NH₂ → RNH₂*", "note": "Protons moved as it relaxed. In each cell the molecules have given 1 to the face, where by the equation they give none. The values are of the relaxed structure.", "rev-vdW-DF2": -0.36, "r²SCAN+rVV10": -0.29, "optB88-vdW": -0.34, "BEEF-vdW": -0.23}, {"member": "R–OH → RO* + H*", "rev-vdW-DF2": 0.08, "r²SCAN+rVV10": 0.14, "optB88-vdW": 0.09, "BEEF-vdW": 0.19}, {"member": "R–SH → RS* + H*", "rev-vdW-DF2": -0.9, "r²SCAN+rVV10": -0.87, "optB88-vdW": -0.89, "BEEF-vdW": -0.8}, {"member": "R–SO₃H → RSO₃* + H*", "rev-vdW-DF2": -0.75, "r²SCAN+rVV10": -0.71, "optB88-vdW": -0.75, "BEEF-vdW": -0.65}], "agreement": {"margin": 0.3, "all methods": {"on_each_member's_sign": {"agree": 3, "disagree": 0, "too_close_to_tell": 2}, "on_each_pair's_order": {"agree": 9, "disagree": 0, "too_close_to_tell": 1}}, "r²SCAN+rVV10 against rev-vdW-DF2": {"on_each_member's_sign": {"agree": 3, "disagree": 0, "too_close_to_tell": 2}, "on_each_pair's_order": {"agree": 9, "disagree": 0, "too_close_to_tell": 1}, "mean_difference": 0.038, "mean_absolute_difference_as_percent_of_the_mean_size": 5.8, "mean_absolute_difference_in_changes_between_members_as_percent_of_their_mean_size": 5.0}, "optB88-vdW against rev-vdW-DF2": {"on_each_member's_sign": {"agree": 4, "disagree": 0, "too_close_to_tell": 1}, "on_each_pair's_order": {"agree": 9, "disagree": 0, "too_close_to_tell": 1}, "mean_difference": 0.008, "mean_absolute_difference_as_percent_of_the_mean_size": 1.1, "mean_absolute_difference_in_changes_between_members_as_percent_of_their_mean_size": 1.3}, "BEEF-vdW against rev-vdW-DF2": {"on_each_member's_sign": {"agree": 3, "disagree": 0, "too_close_to_tell": 2}, "on_each_pair's_order": {"agree": 9, "disagree": 0, "too_close_to_tell": 1}, "mean_difference": 0.106, "mean_absolute_difference_as_percent_of_the_mean_size": 14.6, "mean_absolute_difference_in_changes_between_members_as_percent_of_their_mean_size": 2.4}}}]}